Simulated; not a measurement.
{"formula": "LaSc4Si4", "space_group": "P2_12_12_1", "property": "orbital make-up of the electronic states", "method": {"name": "r²SCAN, with Löwdin's projections of the states", "program": "our DFT code", "known_error": "In our tests on 61 crystals, our DFT code and VASP agreed within 0.05 eV on a centre and 1 point on a share nine times in ten, but another choice of orbitals often changes a share by 10 to 60% of itself, and typically moves a centre by 0.1 eV, or by 0.3 for an early metal's d and 0.7 for a metal's p."}, "notes": ["Our DFT code projects the states on free atoms' orbitals, made orthogonal by Löwdin's method, and our own script averages over energy, so counts and shares are approximate.", "A shell's centre is the mean energy of the middle 80% of its filled states, over all its element's atoms, and its marks are the means around their 10% and 90% points. Its count includes its share of the bonds, so a formally empty shell has one too.", "Energies are from the Fermi level, and states are counted down to −12 eV, or −17 for La 5d, Sc 3d and Si 3p. A shell may have gaps between its marks, so its centre is a mean and needn't be a level. Weight in a distant band can pull a mark far out, and the centre too.", "Densities of states are of both spins, and are converged to about 5%, except beside narrow peaks and in dips. Those at the Fermi level are averaged over about 0.1 eV, so beside a steep edge they take in its tail.", "The rest of the states lies in shells that aren't named, such as most elements' outer s, or in no orbital, as between the atoms. Most metals' empty p shells aren't projected on, so their neighbours' counts and shares take in part of that weight.", "The d shells of La and Sc are wide enough to take in part of the neighbours' states, so their weight in the filled states and at the Fermi level can be too high.", "The f shell of La is empty in the free atom, so its count is mixed in from other states, and its weight in the filled states and at the Fermi level depends much on the projection."], "caution": "The crystal's structure or ground state is in some doubt; see the notes after the results.", "values": {"filled_shells": {"La 5d": {"electrons_per_atom": 2.4, "centre_eV": -2.46, "lower_mark_eV": -7.1, "upper_mark_eV": -0.3}, "La 4f": {"electrons_per_atom": 0.2, "centre_eV": -1.78, "lower_mark_eV": -4.8, "upper_mark_eV": -0.3}, "Sc 3d": {"electrons_per_atom": 1.8, "centre_eV": -1.77, "lower_mark_eV": -5.6, "upper_mark_eV": -0.2}, "Si 3p": {"electrons_per_atom": 3.2, "centre_eV": -2.59, "lower_mark_eV": -5.5, "upper_mark_eV": -1.2}}, "states_at_the_fermi_level_per_eV_per_atom": 0.72, "mean_states_per_eV_per_atom_in_ranges_from_the_fermi_level": {"−1.5 to 0 eV": 0.54, "−0.3 to 0 eV": 0.73, "0 to 0.3 eV": 0.86, "0 to 1.5 eV": 0.69}, "shares_at_the_fermi_level_percent": {"Sc 3d": 66, "La 5d": 14, "Si 3p": 10, "La 4f": 1, "the rest": 9}, "states_at_the_fermi_level_per_eV_per_atom_of_its_element": {"La 5d": 0.89, "La 4f": 0.079, "Sc 3d": 1.07, "Si 3p": 0.16}}, "structure": {"cell": {"a": 7.199, "b": 7.387, "c": 14.036}, "sites": [["La", "4a", 0.2293, 0.1747, 0.1591], ["Sc", "4a", 0.0658, 0.6709, 0.878], ["Sc", "4a", 0.0704, 0.6777, 0.127], ["Sc", "4a", 0.1032, 0.5027, 0.5013], ["Sc", "4a", 0.2161, 0.1847, 0.8594], ["Si", "4a", 0.0187, 0.3746, 0.0035], ["Si", "4a", 0.0921, 0.4578, 0.7116], ["Si", "4a", 0.122, 0.4834, 0.2972], ["Si", "4a", 0.231, 0.1173, 0.4978]], "relaxed_in": "r²SCAN", "starting_structure": "a guess, made by putting other elements into another crystal's structure, and relaxing or resizing it with learned potentials"}, "ground_state": {"method": "r²SCAN", "program": "our DFT code", "energy_above_hull_meV_per_atom": 28, "magnetic_order": "ferromagnetic", "kind_of_order_is_decided_in_this_method": false}, "notes_on_the_results": {"notes": ["Within 1.5 eV of the Fermi level the density of states, per eV and atom and averaged over about 0.1 eV, is highest (0.93) at the lower end of that range. Within 1.5 eV of the Fermi level it is lowest (0.064) at −0.70 eV.", "The remaining notes are on the crystal's structure and ground state.", "The magnetic order is undecided, since the lowest states are too close to rank with confidence. DFT often gives a metal weak moments that the real one lacks, so this one's may not be real."]}, "run_times": {"this_property": ["Our DFT code, r²SCAN single point with density of states (36 atoms, 75 k-points, 405-point k-mesh for the density of states, spin-polarised): 7.0 min on 16 vCPUs (AMD EPYC)."]}}